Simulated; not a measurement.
{"series": "Pairs of Al on a site of Si with a defect on a site of O in zircon-type ZrSiO4, at the charge +1", "what_changes": "the partner", "about": "These values are gathered from the members' own records, and the series may have further members that aren't given here. A pair of members is compared in the methods that have both. The methods disagree on it if two put it in opposite orders, each by more than any stated margin, and it's otherwise too close to tell if one is within that margin. Signs are counted likewise. A percentage is null where the mean size is within the margin. Agreement between methods doesn't show that they're right.", "quantities": [{"quantity": "the relaxation volume with the Fermi level tied to the conduction band's edge, in Å³", "methods_and_checks": ["Plane-wave PAW DFT, from supercells' stresses, with each method on its own lattice. Against measurements, and as a share of their mean size, HSE06 missed the volumes of 12 dopants in Si, Ge, GaAs and diamond by 20% on average, the pressure shifts of 16 levels in Si, Ge, GaAs and InP by 19%, and the traceless dipoles of 6 defects in Si and diamond by 26%, with every clear sign right. Most of those levels' shifts are largely the band's own. No other host was checked, and so no oxide or nitride."], "members": [{"member": "F on a site of O", "HSE06": 9.5, "DD-r²SCAN": 9.4, "HSEsol": 8.9}, {"member": "a vacancy of O", "HSE06": 7.8, "DD-r²SCAN": 7.6, "r²SCAN": 7.7}], "agreement": {"margin": 0.7, "all methods": {"on_each_member's_sign": {"agree": 2, "disagree": 0}, "on_each_pair's_order": {"agree": 1, "disagree": 0}}, "DD-r²SCAN against HSE06": {"on_each_member's_sign": {"agree": 2, "disagree": 0}, "on_each_pair's_order": {"agree": 1, "disagree": 0}, "mean_difference": -0.15, "mean_absolute_difference_as_percent_of_the_mean_size": 1.7, "mean_absolute_difference_in_changes_between_members_as_percent_of_their_mean_size": 5.9}}}]}